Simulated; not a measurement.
{"series": "The size of Se on a site of N in crystals with a gap, at the charge +1", "what_changes": "the host", "about": "These values are gathered from the members' own records, and the series may have further members that aren't given here. A pair of members is compared in the methods that have both. The methods disagree on it if two put it in opposite orders, each by more than any stated margin, and it's otherwise too close to tell if one is within that margin. Signs are counted likewise. A percentage is null where the mean size is within the margin. Agreement between methods doesn't show that they're right.", "quantities": [{"quantity": "the relaxation volume with the Fermi level tied to the conduction band's edge, in Å³", "methods_and_checks": ["Plane-wave PAW DFT, from supercells' stresses, with each method on its own lattice. Against measurements, and as a share of their mean size, HSE06 missed the volumes of 12 dopants in Si, Ge, GaAs and diamond by 20% on average, the pressure shifts of 16 levels in Si, Ge, GaAs and InP by 19%, and the traceless dipoles of 6 defects in Si and diamond by 26%, with every clear sign right. Most of those levels' shifts are largely the band's own. No other host was checked, and so no oxide or nitride."], "members": [{"member": "wurtzite AlN", "HSE06": 22.6, "DD-r²SCAN": 22.5, "r²SCAN": 22.7}, {"member": "wurtzite GaN", "HSE06": 22.6, "DD-r²SCAN": 22.2, "r²SCAN": 22.4}, {"member": "β-Si3N4", "HSE06": 13.6, "DD-r²SCAN": 13.7, "r²SCAN": 14.0}], "agreement": {"margin": 0.7, "all methods": {"on_each_member's_sign": {"agree": 3, "disagree": 0}, "on_each_pair's_order": {"agree": 2, "disagree": 0, "too_close_to_tell": 1}}, "DD-r²SCAN against HSE06": {"on_each_member's_sign": {"agree": 3, "disagree": 0}, "on_each_pair's_order": {"agree": 2, "disagree": 0, "too_close_to_tell": 1}, "mean_difference": -0.133, "mean_absolute_difference_as_percent_of_the_mean_size": 1.0, "mean_absolute_difference_in_changes_between_members_as_percent_of_their_mean_size": 5.6}, "r²SCAN against HSE06": {"on_each_member's_sign": {"agree": 3, "disagree": 0}, "on_each_pair's_order": {"agree": 2, "disagree": 0, "too_close_to_tell": 1}, "mean_difference": 0.1, "mean_absolute_difference_as_percent_of_the_mean_size": 1.2, "mean_absolute_difference_in_changes_between_members_as_percent_of_their_mean_size": 6.7}}}]}